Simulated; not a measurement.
{"series": "Paramagnetic pairs with N on a site of O in bixbyite In₂O₃, at the charge +1", "what_changes": "its partner (a small v is a vacancy)", "about": "These values are gathered from the members' own records, and the series may have further members that aren't given here. A pair of members is compared in the methods that have both. The methods disagree on it if two put it in opposite orders, each by more than any stated margin, and it's otherwise too close to tell if one is within that margin. Signs are counted likewise. A percentage is null where the mean size is within the margin. Agreement between methods doesn't show that they're right.", "quantities": [{"quantity": "the principal hyperfine coupling of ¹¹⁵In, for the shell and along the axis where it's largest in HSE06, in MHz", "methods_and_checks": ["These are calculated by DFT in VASP, in HSE06, a dielectric-dependent PBE0, r²SCAN and PBEsol, all at HSE06's static structure, with no spin–orbit coupling. Even in the hybrids, a small isotropic part can be off by tens of per cent or more for that reason, as each record's tests on radicals show. Each cell has one k-point. For the same spin density a coupling goes as 1/S. Against measured couplings, HSE06's median error in size was 7% for nuclei other than transition-metal guests' own, which passed our check, and 39% for those, which missed it: d³ and d⁵ ions were too small, and the d⁷ and d⁸ ions of Co, Ni and Cu too large."], "members": [{"member": "F_O, S = 1/2", "HSE06": -236.0, "DD-PBE0": -232.0, "r²SCAN": -240.0, "PBEsol": -233.0}, {"member": "Ge_In, S = 1/2", "note": "on site 1 of In's 2 kinds (6 O at a mean 2.18 Å in the crystal); never the lowest charge", "HSE06": -210.0, "DD-PBE0": -209.0, "r²SCAN": -238.0, "PBEsol": -154.0}, {"member": "H_i, S = 1/2", "note": "never the lowest charge", "HSE06": -211.0, "DD-PBE0": -207.0, "r²SCAN": -210.0, "PBEsol": -198.0}, {"member": "Mg_In, S = 1/2", "note": "on site 2 of In's 2 kinds (6 O at a mean 2.19 Å in the crystal)", "HSE06": -119.0, "DD-PBE0": -116.0, "r²SCAN": -140.0, "PBEsol": -117.0}, {"member": "Mo_In, S = 1/2", "note": "on site 2 of In's 2 kinds (6 O at a mean 2.19 Å in the crystal). In PBEsol this coupling differs between the one k-point and a mesh by 11% of the larger.", "HSE06": 204.0, "DD-PBE0": 208.0, "r²SCAN": 268.0, "PBEsol": 289.0}, {"member": "N_O, S = 1/2", "HSE06": -475.0, "DD-PBE0": -460.0, "r²SCAN": -444.0, "PBEsol": -250.0}, {"member": "Si_In, S = 1/2", "note": "on site 2 of In's 2 kinds (6 O at a mean 2.19 Å in the crystal); never the lowest charge", "HSE06": -267.0, "DD-PBE0": -262.0, "r²SCAN": -274.0, "PBEsol": -268.0}, {"member": "Sn_In, S = 1/2", "note": "on site 1 of In's 2 kinds (6 O at a mean 2.18 Å in the crystal)", "HSE06": -223.0, "DD-PBE0": -221.0, "r²SCAN": -254.0, "PBEsol": -169.0}, {"member": "Ti_In, S = 1/2", "note": "on site 2 of In's 2 kinds (6 O at a mean 2.19 Å in the crystal); never the lowest charge", "HSE06": -215.0, "DD-PBE0": -212.0, "r²SCAN": -232.0, "PBEsol": -162.0}, {"member": "Zn_In, S = 1/2", "note": "on site 2 of In's 2 kinds (6 O at a mean 2.19 Å in the crystal)", "HSE06": -115.0, "DD-PBE0": -112.0, "r²SCAN": -135.0, "PBEsol": -113.0}, {"member": "v_In, S = 1/2", "note": "on site 2 of In's 2 kinds (6 O at a mean 2.19 Å in the crystal); never the lowest charge. In PBEsol this coupling differs between the one k-point and a mesh by 37% of the larger.", "HSE06": 163.0, "DD-PBE0": 166.0, "r²SCAN": 201.0, "PBEsol": 133.0}], "agreement": {"margin": 1.0, "all methods": {"on_each_member's_sign": {"agree": 11, "disagree": 0}, "on_each_pair's_order": {"agree": 49, "disagree": 6}}, "DD-PBE0 against HSE06": {"on_each_member's_sign": {"agree": 11, "disagree": 0}, "on_each_pair's_order": {"agree": 54, "disagree": 0, "too_close_to_tell": 1}, "mean_difference": 4.27, "mean_absolute_difference_as_percent_of_the_mean_size": 1.9, "mean_absolute_difference_in_changes_between_members_as_percent_of_their_mean_size": 1.5}, "r²SCAN against HSE06": {"on_each_member's_sign": {"agree": 11, "disagree": 0}, "on_each_pair's_order": {"agree": 52, "disagree": 2, "too_close_to_tell": 1}, "mean_difference": 0.545, "mean_absolute_difference_as_percent_of_the_mean_size": 10.7, "mean_absolute_difference_in_changes_between_members_as_percent_of_their_mean_size": 16.7}, "PBEsol against HSE06": {"on_each_member's_sign": {"agree": 11, "disagree": 0}, "on_each_pair's_order": {"agree": 51, "disagree": 3, "too_close_to_tell": 1}, "mean_difference": 42.0, "mean_absolute_difference_as_percent_of_the_mean_size": 21.5, "mean_absolute_difference_in_changes_between_members_as_percent_of_their_mean_size": 34.0}}}, {"quantity": "the principal hyperfine coupling of ¹⁷O, for the shell and along the axis where it's largest in HSE06, in MHz", "methods_and_checks": ["These are calculated by DFT in VASP, in HSE06, a dielectric-dependent PBE0, r²SCAN and PBEsol, all at HSE06's static structure, with no spin–orbit coupling. Even in the hybrids, a small isotropic part can be off by tens of per cent or more for that reason, as each record's tests on radicals show. Each cell has one k-point. For the same spin density a coupling goes as 1/S. Against measured couplings, HSE06's median error in size was 7% for nuclei other than transition-metal guests' own, which passed our check, and 39% for those, which missed it: d³ and d⁵ ions were too small, and the d⁷ and d⁸ ions of Co, Ni and Cu too large."], "members": [{"member": "F_O, S = 1/2", "HSE06": -23.3, "DD-PBE0": -23.2, "r²SCAN": -25.2, "PBEsol": -24.0}, {"member": "Ge_In, S = 1/2", "note": "on site 1 of In's 2 kinds (6 O at a mean 2.18 Å in the crystal); never the lowest charge", "HSE06": -43.3, "DD-PBE0": -43.1, "r²SCAN": -45.9, "PBEsol": -41.9}, {"member": "H_i, S = 1/2", "note": "never the lowest charge", "HSE06": -27.8, "DD-PBE0": -27.9, "r²SCAN": -33.1, "PBEsol": -32.6}, {"member": "Mg_In, S = 1/2", "note": "on site 2 of In's 2 kinds (6 O at a mean 2.19 Å in the crystal)", "HSE06": -109.0, "DD-PBE0": -108.0, "r²SCAN": -121.0, "PBEsol": -95.1}, {"member": "Mo_In, S = 1/2", "note": "on site 2 of In's 2 kinds (6 O at a mean 2.19 Å in the crystal)", "HSE06": -14.8, "DD-PBE0": -14.8, "r²SCAN": -19.6, "PBEsol": -15.1}, {"member": "N_O, S = 1/2", "HSE06": -23.9, "DD-PBE0": -23.9, "r²SCAN": -25.5}, {"member": "Si_In, S = 1/2", "note": "on site 2 of In's 2 kinds (6 O at a mean 2.19 Å in the crystal); never the lowest charge", "HSE06": -22.5, "DD-PBE0": -22.4, "r²SCAN": -25.3, "PBEsol": -24.5}, {"member": "Sn_In, S = 1/2", "note": "on site 1 of In's 2 kinds (6 O at a mean 2.18 Å in the crystal)", "HSE06": -28.4, "DD-PBE0": -28.3, "r²SCAN": -33.9, "PBEsol": -32.7}, {"member": "Ti_In, S = 1/2", "note": "on site 2 of In's 2 kinds (6 O at a mean 2.19 Å in the crystal); never the lowest charge", "HSE06": -64.5, "DD-PBE0": -64.1, "r²SCAN": -68.4, "PBEsol": -62.5}, {"member": "Zn_In, S = 1/2", "note": "on site 2 of In's 2 kinds (6 O at a mean 2.19 Å in the crystal)", "HSE06": -118.0, "DD-PBE0": -117.0, "r²SCAN": -130.0, "PBEsol": -102.0}, {"member": "v_In, S = 1/2", "note": "on site 2 of In's 2 kinds (6 O at a mean 2.19 Å in the crystal); never the lowest charge", "HSE06": -57.1, "DD-PBE0": -56.4, "r²SCAN": -65.7}]}]}